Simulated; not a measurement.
{"formula": "Ca2GaF7", "space_group": "Pnma", "property": "orbital make-up of the electronic states", "method": {"name": "r²SCAN, with Löwdin's projections of the states", "program": "our DFT code", "known_error": "In our tests on 61 crystals, our DFT code and VASP agreed within 0.05 eV on a centre and 1 point on a share nine times in ten, but another choice of orbitals often changes a share by 10 to 60% of itself, and typically moves a centre by 0.1 eV, or by 0.3 for an early metal's d and 0.7 for a metal's p."}, "notes": ["Our DFT code projects the states on free atoms' orbitals, made orthogonal by Löwdin's method, and our own script averages over energy, so counts and shares are approximate.", "A shell's centre is the mean energy of the middle 80% of its filled states, over all its element's atoms, and its marks are the means around their 10% and 90% points. Its count includes its share of the bonds, so a formally empty shell has one too.", "What a shell has below the lowest energy that is counted, as in the 2s bands of N, O and F, is left out, so its count can be short.", "Energies are from the valence-band top, and states are counted down to −12 eV, or −17 for Ga 4s. A shell may have gaps between its marks, so its centre is a mean and needn't be a level. Weight in a distant band can pull a mark far out, and the centre too.", "The shares of the highest filled and the lowest empty state are means over any states that are degenerate with them. Those within 0.3 eV can differ, since a flatter band nearby can outweigh that state.", "The empty d shell of Ca is projected on for the shares, and not for the counts.", "The d shell of Ca is wide enough to take in part of the neighbours' states, so its weight in the filled states can be too high.", "The remaining notes are on the crystal's structure and ground state.", "The gap of a halide in r²SCAN is typically 25 to 35% too narrow, by our tests."], "caution": "Some of these results are doubtful; see the notes after them.", "values": {"filled_shells": {"Ga 4s": {"electrons_per_atom": 0.4, "centre_eV": -4.78, "lower_mark_eV": -5.0, "upper_mark_eV": -4.5}, "Ga 4p": {"electrons_per_atom": 0.5, "centre_eV": -2.86, "lower_mark_eV": -3.3, "upper_mark_eV": -1.6}, "F 2p": {"electrons_per_atom": 5.7, "centre_eV": -1.29, "lower_mark_eV": -3.2, "upper_mark_eV": -0.3}}, "shares_within_0.3_eV_of_the_valence_band_top_percent": {"F 2p": 98, "Ca 3d": 1, "the rest": 1}, "shares_within_0.3_eV_of_the_conduction_band_bottom_percent": {"Ga 4s": 21, "F 2p": 6, "Ca 3d": 2, "Ga 4p": 1, "the rest": 70}, "shares_of_the_highest_filled_state_percent": {"F 2p": 99}, "shares_of_the_lowest_empty_state_percent": {"Ga 4s": 20, "F 2p": 5, "Ca 3d": 2, "the rest": 74}}, "structure": {"cell": {"a": 7.782, "b": 7.072, "c": 9.676}, "sites": [["Ca", "4c", 0.1196, 0.25, 0.2429], ["Ca", "4c", 0.3088, 0.25, 0.896], ["Ga", "4c", 0.3161, 0.25, 0.5567], ["F", "4c", 0.0435, 0.25, 0.0118], ["F", "4c", 0.0949, 0.25, 0.6289], ["F", "4c", 0.3765, 0.25, 0.1293], ["F", "8d", 0.1238, 0.5675, 0.1909], ["F", "8d", 0.2484, 0.5698, 0.9203]], "relaxed_in": "r²SCAN", "starting_structure": "a guess, made by putting other elements into another crystal's structure, and relaxing or resizing it with learned potentials"}, "ground_state": {"method": "r²SCAN", "program": "our DFT code", "energy_above_hull_meV_per_atom": 1, "magnetic_order": "none"}, "notes_on_the_results": {"notes": ["The rest of the states lies in shells that aren't named, such as most elements' outer s, or in no orbital, as between the atoms. At the conduction-band bottom it is so large that the named shells are a poor description. Most metals' empty p shells aren't projected on, so their neighbours' counts and shares take in part of that weight."]}, "run_times": {"this_property": ["Our DFT code, r²SCAN single point with density of states, 2 runs (40 atoms, 48 k-points, 336-point k-mesh for the density of states): 84 to 87 s each on 16 vCPUs (AMD EPYC).", "Of these, the runs added for the analysis of the shells (methods run: r²SCAN) used 22 vCPU-minutes.", "Of these, the runs added for the analysis of the band edges (methods run: r²SCAN) used 23 vCPU-minutes.", "A calculation may also rest on runs that weren't added for it."]}}